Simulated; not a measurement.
{"material": "P2₁/c ZnAs₂(100) on P4/nmm LaSF(101)", "family": "junctions of semiconductors and insulators", "design": {"substrate": "LaSF", "film": "ZnAs2", "fit": 1}, "method": "One abrupt interface between two stoichiometric slabs in vacuum, at 0 K, with the film strained to the substrate. Indices are on the axes of each space group's standard setting. Each crystal was relaxed beforehand in r²SCAN+rVV10 in VASP. The learned potential PET-MAD ranked its faces and endings, and with D3 chose the arrangement, and but for magnetic metals and some other magnets set the film's thinning and inner displacements and each slab's far face, which DFT holds as they are. r²SCAN+rVV10 in our DFT code (PAW, 480 eV, dipole correction) relaxed up to 6 Å on each side of the interface, and the same atoms of each slab alone, for up to three pairs of endings. The values are those of the pair with the highest work of separation less the cost of its two cuts, which is the potential's less what the bare slabs gain in DFT. Band edges are those of the unstrained bulk crystals in HSE06, plus any spin–orbit shift from r²SCAN in VASP, lined up by the atoms' potentials in each slab's middle, and followed to the interface along any field there.", "check_against_measurements": {"summary": "The valence offsets were compared with published measurements on 103 pairs, whatever face was measured, and the conduction offsets on 40, many of them derived from measured gaps. They were 0.91 and 0.93 eV off (root mean square). Half of the valence offsets were within 0.38 eV, but 19 missed by over 1 eV, and the worst by 3.9 eV. Sorted afterwards, those with a face that is said to be made neutral by a partly filled plane, or with a warning of a field, did no better than predicting no change, and those with a gap of over 6 eV were about 1.2 eV off. The work and the dipole are unchecked. About a fifth of the library was added after this comparison: most of its magnets, ordered alloys and semimetals, every crystal of over 24 atoms, and those with Pr, Nd or a noble gas.", "properties": {"valence offset": {"bar": "missed, with a mean error in a change of 0.92 eV, against a bar of 0.35 and 1.76 for predicting no change", "least_change_taken_as_resolved": "0.95 eV"}, "conduction offset": {"bar": "missed, with a mean error in a change of 0.70 eV, against a bar of 0.35 and 1.42 for predicting no change", "least_change_taken_as_resolved": "0.95 eV"}}}, "warnings": ["Nothing tests how far the two crystals would react in time, or whether this interface could be grown. Other faces, endings or oxygen contents can give very different values."], "caution": "Some of these results are doubtful; see the notes after them.", "substrate": {"formula": "LaSF", "space_group": "P4/nmm", "lattice_lengths_A": [4.039, 4.039, 6.932], "face": "(101)", "cells_in_the_ending": 1, "outer_planes_before_relaxing": "S, F at 0.5 Å, La₂ at 1.4 Å, F at 2.3 Å", "on_the_relaxed_bare_face": "each element's outermost atom lies at a depth of 0.0 Å for S, 0.4 Å for F and 1.1 Å for La", "hse06_gap_eV": 2.35, "r2scan_rvv10_gap_without_spin_orbit_coupling_eV": 1.82, "spin_orbit_coupling_included": true, "bare_ionisation_energy_eV": 6.66, "bare_electron_affinity_eV": 4.3}, "film": {"formula": "ZnAs2", "space_group": "P2_1/c", "lattice_lengths_A": [9.262, 7.651, 7.978], "face": "(100)", "cells_in_the_ending": 1, "outer_planes_before_relaxing": "Zn₂As₂, As₄ at 1.3 Å, Zn₂As₂ at 2.8 Å", "on_the_relaxed_bare_face": "each element's outermost atom lies at a depth of 0.0 Å for As and 0.6 Å for Zn", "note": "The lattice lengths are the unstrained crystal's, and the bare levels the strained film's.", "hse06_gap_eV": 0.88, "r2scan_rvv10_gap_without_spin_orbit_coupling_eV": 0.49, "spin_orbit_coupling_included": true, "bare_ionisation_energy_eV": 4.65, "bare_electron_affinity_eV": 3.77}, "fit": "1 cell of ZnAs₂(100) on 2 of LaSF(101), with [010] along [10-1], in 64.8 Å² and 144 atoms; the film is strained by +4.9% and +1.2% in the plane and −2.6% along its normal", "values": {"valence_offset_eV": 2.19, "conduction_offset_eV": 0.71, "work_of_separation_J_per_m2": 0.48, "shortest_distance_across_A": 2.55, "interface_dipole_eV": 0.17, "alignment": "staggered (type II), with the lower conduction edge in LaSF and the higher valence edge in ZnAs₂"}, "standard_errors": {"valence_offset_eV": 0.2, "conduction_offset_eV": 0.2, "interface_dipole_eV": 0.2}, "definitions": {"valence_offset_eV": "The film's valence edge less the substrate's.", "conduction_offset_eV": "The film's conduction edge less the substrate's.", "work_of_separation_J_per_m2": "The energy to part the interface into two relaxed slabs, with the film still strained.", "shortest_distance_across_A": "The shortest distance between an atom of the substrate and one of the film.", "interface_dipole_eV": "How far joining raises the film's levels against the substrate's, from where a common vacuum level puts them.", "standard_errors": "Rough allowances for tied endings, a field in a slab, charge in r²SCAN's bands or a semimetal's gap on the k-mesh. They aren't statistical, and leave out the method's own error."}, "search": ["the learned potential PET-MAD, with D3's dispersion, relaxed 32 placings, and has a work of separation of 0.49 J/m² for this one", "LaSF ends, before relaxing and in one cell of its face, in S, F at 0.5 Å, La₂ at 1.4 Å, F at 2.3 Å", "ZnAs₂ ends, before relaxing and in one cell of its face, in Zn₂As₂, As₄ at 1.3 Å, Zn₂As₂ at 2.8 Å"], "other_endings": [], "bonding": "shortest distance across 2.55 Å (Zn–S, the film's atom first); contacts within 1.17 times their covalent radii and 0.7 Å of both atoms' shortest: Zn–S 1.5 per nm² at 2.55 Å, As–La 3.1 per nm² at 3.21–3.71 Å", "structure": {"cell_A": [[0.0, 8.023, 0.0], [-8.077, 0.0, 0.0], [0.0, 0.0, 60.48]], "symbols": "S F La La F S S F La La F S S F La La F S S F La La F S S F La La F S S F La La F S S F La La F S S F La La F S S F La La F S S F La La F S S F La La F S S F La La F S Zn Zn As As As As As As Zn Zn As As As As Zn Zn As As As As As As Zn Zn Zn Zn As As As As As As Zn Zn As As As As Zn Zn As As As As As As Zn Zn Zn Zn As As As As As As Zn Zn As As As As Zn Zn As As As As As As Zn Zn", "substrate_atoms": 72, "positions_from_the_learned_potential_A": [[-2.01, 1.74, 6.91], [-2.02, 5.13, 7.37], [-4.04, 3.43, 8.04], [-2.02, 7.36, 8.38], [-4.04, 6.02, 8.95], [-4.04, 1.0, 9.69], [-2.02, 3.84, 10.29], [-2.02, 6.92, 10.86], [-4.04, 5.5, 11.64], [-2.02, 1.31, 11.81], [-4.04, 7.91, 12.61], [-4.04, 2.99, 13.14], [-2.02, 5.83, 13.83], [-2.02, 0.91, 14.36], [-4.04, 7.56, 15.16], [-2.02, 3.3, 15.3], [-4.04, 1.92, 16.1], [-4.04, 5.03, 16.63], [-2.02, 7.86, 17.32], [-2.02, 2.94, 17.84], [-4.04, 1.57, 18.65], [-2.02, 5.33, 18.79], [-4.04, 3.96, 19.59], [-4.04, 7.06, 20.12], [-2.02, 1.87, 20.8], [-2.02, 4.97, 21.33], [-4.03, 3.57, 22.13], [-2.02, 7.39, 22.27], [-4.02, 5.98, 23.11], [-4.01, 1.03, 23.64], [-2.04, 3.89, 24.35], [-2.02, 6.88, 25.08], [-4.08, 5.59, 25.61], [-1.98, 1.37, 25.96], [-4.03, 7.84, 26.57], [-4.15, 3.05, 27.02], [-6.05, 1.74, 6.91], [-6.06, 5.13, 7.37], [-8.07, 3.43, 8.04], [-6.06, 7.36, 8.38], [-0.0, 6.02, 8.95], [-0.0, 1.0, 9.69], [-6.06, 3.84, 10.29], [-6.06, 6.92, 10.86], [-0.0, 5.5, 11.64], [-6.06, 1.31, 11.81], [0.0, 7.91, 12.61], [0.0, 2.99, 13.14], [-6.06, 5.83, 13.83], [-6.06, 0.91, 14.36], [0.0, 7.56, 15.16], [-6.06, 3.3, 15.3], [0.0, 1.92, 16.1], [0.0, 5.03, 16.63], [-6.06, 7.86, 17.32], [-6.06, 2.94, 17.84], [0.0, 1.57, 18.65], [-6.06, 5.33, 18.79], [0.0, 3.96, 19.59], [0.0, 7.06, 20.12], [-6.06, 1.87, 20.8], [-6.06, 4.97, 21.33], [-0.0, 3.57, 22.13], [-6.05, 7.38, 22.25], [-0.02, 5.97, 23.09], [-0.02, 1.03, 23.63], [-6.04, 3.91, 24.23], [-6.05, 6.9, 24.94], [-8.05, 5.58, 25.55], [-6.06, 1.37, 25.74], [-8.05, 7.85, 26.57], [-7.9, 3.17, 26.93], [-7.78, 0.62, 53.01], [-3.75, 6.96, 53.01], [-3.76, 1.29, 53.57], [-7.81, 6.29, 53.57], [-1.77, 1.7, 52.18], [-5.81, 5.88, 52.17], [-5.73, 1.67, 52.13], [-1.69, 5.91, 52.12], [-5.78, 3.8, 50.83], [-1.73, 3.78, 50.83], [-1.72, 7.85, 50.56], [-5.76, 7.77, 50.56], [-7.79, 3.76, 49.5], [-3.75, 3.84, 49.52], [-3.74, 7.79, 49.23], [-7.78, 7.83, 49.25], [-3.75, 1.93, 47.97], [-7.75, 5.69, 47.96], [-7.82, 1.88, 47.92], [-3.74, 5.69, 47.92], [-5.76, 2.44, 46.64], [-1.7, 5.15, 46.64], [-1.76, 2.61, 46.62], [-5.76, 4.98, 46.62], [-5.74, 0.96, 44.68], [-1.74, 6.63, 44.68], [-1.73, 1.14, 44.65], [-5.79, 6.45, 44.65], [-7.75, 1.7, 43.38], [-3.75, 5.92, 43.37], [-3.74, 1.66, 43.33], [-7.82, 5.92, 43.33], [-3.75, 3.81, 42.01], [-7.79, 3.78, 42.0], [-7.78, 7.85, 41.8], [-3.74, 7.78, 41.79], [-5.77, 3.76, 40.68], [-1.73, 3.83, 40.7], [-1.72, 7.8, 40.47], [-5.76, 7.82, 40.49], [-1.73, 1.93, 39.16], [-5.73, 5.69, 39.15], [-5.8, 1.88, 39.11], [-1.72, 5.69, 39.11], [-3.74, 2.44, 37.83], [-7.76, 5.15, 37.83], [-7.81, 2.61, 37.81], [-3.74, 4.98, 37.81], [-3.72, 0.96, 35.87], [-7.79, 6.63, 35.87], [-7.78, 1.14, 35.84], [-3.77, 6.45, 35.84], [-5.73, 1.7, 34.57], [-1.73, 5.92, 34.56], [-1.72, 1.66, 34.52], [-5.8, 5.92, 34.52], [-1.71, 3.82, 33.22], [-5.78, 3.79, 33.24], [-5.77, 7.83, 33.0], [-1.71, 7.78, 32.96], [-3.76, 3.8, 31.94], [-7.76, 3.81, 31.87], [-7.77, 7.85, 31.64], [-3.76, 7.83, 31.69], [-7.68, 1.9, 30.3], [-3.8, 5.73, 30.35], [-3.8, 1.89, 30.42], [-7.77, 5.75, 30.31], [-1.75, 2.27, 29.07], [-5.79, 5.3, 28.94], [-5.62, 2.89, 29.01], [-1.74, 4.63, 29.51]], "relaxed_positions_A": [[-2.01, 1.74, 6.91], [-2.02, 5.13, 7.37], [-4.04, 3.43, 8.04], [-2.02, 7.36, 8.38], [-4.04, 6.02, 8.95], [-4.04, 1.0, 9.69], [-2.02, 3.84, 10.29], [-2.02, 6.92, 10.86], [-4.04, 5.5, 11.64], [-2.02, 1.31, 11.81], [-4.04, 7.91, 12.61], [-4.04, 2.99, 13.14], [-2.02, 5.83, 13.83], [-2.02, 0.91, 14.36], [-4.04, 7.56, 15.16], [-2.02, 3.3, 15.3], [-4.04, 1.92, 16.1], [-4.04, 5.03, 16.63], [-2.02, 7.86, 17.32], [-2.02, 2.94, 17.84], [-4.04, 1.57, 18.65], [-2.02, 5.33, 18.79], [-4.04, 3.96, 19.59], [-4.04, 7.06, 20.12], [-2.02, 1.87, 20.8], [-2.02, 4.97, 21.33], [-4.03, 3.59, 22.13], [-2.02, 7.38, 22.29], [-4.02, 6.0, 23.11], [-4.01, 1.04, 23.63], [-2.03, 3.92, 24.33], [-2.02, 6.91, 25.1], [-4.08, 5.62, 25.62], [-1.99, 1.43, 25.95], [-4.05, 7.86, 26.55], [-4.15, 3.09, 26.99], [-6.05, 1.74, 6.91], [-6.06, 5.13, 7.37], [-8.07, 3.43, 8.04], [-6.06, 7.36, 8.38], [-0.0, 6.02, 8.95], [-0.0, 1.0, 9.69], [-6.06, 3.84, 10.29], [-6.06, 6.92, 10.86], [-0.0, 5.5, 11.64], [-6.06, 1.31, 11.81], [0.0, 7.91, 12.61], [0.0, 2.99, 13.14], [-6.06, 5.83, 13.83], [-6.06, 0.91, 14.36], [0.0, 7.56, 15.16], [-6.06, 3.3, 15.3], [0.0, 1.92, 16.1], [0.0, 5.03, 16.63], [-6.06, 7.86, 17.32], [-6.06, 2.94, 17.84], [0.0, 1.57, 18.65], [-6.06, 5.33, 18.79], [0.0, 3.96, 19.59], [0.0, 7.06, 20.12], [-6.06, 1.87, 20.8], [-6.06, 4.97, 21.33], [-0.0, 3.58, 22.13], [-6.05, 7.37, 22.27], [-0.01, 5.99, 23.09], [-0.02, 1.04, 23.62], [-6.04, 3.92, 24.22], [-6.05, 6.92, 24.93], [-8.04, 5.63, 25.57], [-6.06, 1.39, 25.76], [-8.03, 7.89, 26.56], [-7.92, 3.2, 26.92], [-7.8, 0.63, 53.01], [-3.77, 6.96, 53.01], [-3.78, 1.3, 53.57], [-7.83, 6.29, 53.57], [-1.79, 1.71, 52.17], [-5.84, 5.89, 52.17], [-5.75, 1.68, 52.12], [-1.71, 5.92, 52.12], [-5.8, 3.81, 50.83], [-1.75, 3.79, 50.83], [-1.74, 7.85, 50.56], [-5.78, 7.77, 50.56], [-7.81, 3.76, 49.5], [-3.78, 3.84, 49.52], [-3.76, 7.8, 49.23], [-7.8, 7.83, 49.24], [-3.77, 1.93, 47.97], [-7.77, 5.69, 47.96], [-7.84, 1.88, 47.91], [-3.76, 5.69, 47.92], [-5.78, 2.45, 46.64], [-1.73, 5.16, 46.64], [-1.78, 2.62, 46.62], [-5.78, 4.98, 46.62], [-5.76, 0.97, 44.68], [-1.76, 6.63, 44.68], [-1.75, 1.14, 44.65], [-5.81, 6.45, 44.65], [-7.77, 1.71, 43.38], [-3.77, 5.92, 43.37], [-3.76, 1.66, 43.33], [-7.84, 5.92, 43.33], [-3.77, 3.81, 42.01], [-7.81, 3.79, 42.0], [-7.81, 7.86, 41.8], [-3.77, 7.78, 41.79], [-5.79, 3.76, 40.68], [-1.75, 3.84, 40.69], [-1.74, 7.81, 40.47], [-5.79, 7.83, 40.48], [-1.75, 1.93, 39.16], [-5.75, 5.69, 39.15], [-5.82, 1.88, 39.1], [-1.74, 5.69, 39.11], [-3.76, 2.45, 37.83], [-7.78, 5.16, 37.83], [-7.84, 2.62, 37.81], [-3.76, 4.98, 37.81], [-3.74, 0.97, 35.87], [-7.81, 6.63, 35.87], [-7.8, 1.14, 35.84], [-3.79, 6.45, 35.84], [-5.75, 1.71, 34.57], [-1.75, 5.92, 34.56], [-1.74, 1.66, 34.52], [-5.82, 5.92, 34.52], [-1.72, 3.82, 33.18], [-5.78, 3.81, 33.19], [-5.79, 7.83, 33.0], [-1.73, 7.78, 32.97], [-3.76, 3.83, 31.87], [-7.77, 3.82, 31.81], [-7.79, 7.86, 31.66], [-3.77, 7.82, 31.7], [-7.73, 1.9, 30.28], [-3.82, 5.74, 30.27], [-3.8, 1.88, 30.4], [-7.78, 5.76, 30.26], [-1.78, 2.25, 29.04], [-5.82, 5.3, 28.88], [-5.66, 2.87, 29.04], [-1.75, 4.65, 29.39]], "largest_force_eV_per_A": 0.061}, "notes_on_the_results": {"warnings": ["In r²SCAN's narrower gaps the two crystals' bands overlap, so charge that passes between them may make the offsets too small."]}, "run_times": ["structure search with the learned potential PET-MAD and D3 (144 atoms): 403 s on 16 vCPUs (AMD EPYC).", "r²SCAN+rVV10 potentials and edges of a bulk crystal in our DFT code, 2 runs (6 to 24 atoms): 9 to 14 s each on 16 vCPUs (AMD EPYC, Intel Xeon).", "HSE06 band edges of a bulk crystal in our DFT code (6 atoms): 19 s on 16 vCPUs (Intel Xeon).", "HSE06 band edges of a bulk crystal in our DFT code (24 atoms): 10 s on 60 vCPUs (AMD EPYC).", "r²SCAN+rVV10 relaxation of a slab in our DFT code, 3 runs (72 to 144 atoms): 53 to 522 s each on 16 vCPUs (Intel Xeon).", "r²SCAN+rVV10 single point of a slab in our DFT code, 3 runs (72 to 144 atoms): 129 to 708 s each on 16 vCPUs (Intel Xeon)."]}